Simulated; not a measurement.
{"series": "On the (110) face of a rutile difluoride, a metal atom takes 2 NH₃", "what_changes": "the compound", "about": "These values are gathered from the members' own records, and the series may have further members that aren't given here. A pair of members is compared in the methods that have both. The methods disagree on it if two put it in opposite orders, each by more than any stated margin, and it's otherwise too close to tell if one is within that margin. Signs are counted likewise. A percentage is null where the mean size is within the margin. Agreement between methods doesn't show that they're right.", "quantities": [{"quantity": "the energy to take up the last ligand, in eV", "methods_and_checks": ["A model of a step in thermal atomic layer etching. Materials and reagents are varied systematically, so this pair needn't be a known or workable etch. Each value is the energy of its equation's right side less the left, so a large positive one is a very unfavourable step. What isn't in square brackets is a gas. Each gas is the one written molecule, though some would condense or form dimers, as those of Al and Ga do strongly. Plane-wave PAW DFT, with no zero-point terms. Learned potentials proposed the structures, r²SCAN+rVV10 converged them, and any other method is a single point on those. RPBE has no dispersion term, so can put a state that dispersion binds, as it does a large adsorbed molecule, far too high. This sort of step hasn't been checked against measurements on surfaces. With two or more ligands on the atom, one search alone can miss a far lower form. "], "members": [{"member": "MgF₂", "note": "[Mg with 1 NH₃] + NH₃ → [Mg with 2 NH₃]. By a learned potential, the surface with 2 NH₃ on its Mg atom is metastable by about 1.2 eV.", "r²SCAN+rVV10": -0.1, "HSE06-D3(BJ)": -0.03, "rev-vdW-DF2": -0.08, "RPBE": 0.21, "ωB97M-V": -0.1}, {"member": "NiF₂", "note": "[Ni with 1 NH₃] + NH₃ → [Ni with 2 NH₃]. With 2 NH₃, a form with a ligand on a neighbouring atom may lie lower. HSE06-D3(BJ) and rev-vdW-DF2 are less sure here. Its own record lists a doubt.", "r²SCAN+rVV10": -0.13, "HSE06-D3(BJ)": -0.08, "rev-vdW-DF2": -0.2, "RPBE": 0.01, "ωB97M-V": -0.15}, {"member": "ZnF₂", "note": "[Zn with 1 NH₃] + NH₃ → [Zn with 2 NH₃]. By a learned potential, the surface with 2 NH₃ on its Zn atom is metastable by about 1.0 eV.", "r²SCAN+rVV10": -0.28, "HSE06-D3(BJ)": -0.29, "rev-vdW-DF2": -0.38, "RPBE": -0.26, "ωB97M-V": -0.29}], "agreement": {"margin": 0.03, "all methods but RPBE": {"on_each_member's_sign": {"agree": 2, "disagree": 0, "too_close_to_tell": 1}, "on_each_pair's_order": {"agree": 2, "disagree": 0, "too_close_to_tell": 1}}, "all methods": {"on_each_member's_sign": {"agree": 1, "disagree": 1, "too_close_to_tell": 1}, "on_each_pair's_order": {"agree": 2, "disagree": 0, "too_close_to_tell": 1}}, "HSE06-D3(BJ) against r²SCAN+rVV10": {"on_each_member's_sign": {"agree": 2, "disagree": 0, "too_close_to_tell": 1}, "on_each_pair's_order": {"agree": 2, "disagree": 0, "too_close_to_tell": 1}, "mean_difference": 0.0367, "mean_absolute_difference_as_percent_of_the_mean_size": 25.5, "mean_absolute_difference_in_changes_between_members_as_percent_of_their_mean_size": 44.4}, "rev-vdW-DF2 against r²SCAN+rVV10": {"on_each_member's_sign": {"agree": 3, "disagree": 0}, "on_each_pair's_order": {"agree": 2, "disagree": 0, "too_close_to_tell": 1}, "mean_difference": -0.05, "mean_absolute_difference_as_percent_of_the_mean_size": 37.3, "mean_absolute_difference_in_changes_between_members_as_percent_of_their_mean_size": 66.7}, "ωB97M-V against r²SCAN+rVV10": {"on_each_member's_sign": {"agree": 3, "disagree": 0}, "on_each_pair's_order": {"agree": 2, "disagree": 0, "too_close_to_tell": 1}, "mean_difference": -0.01, "mean_absolute_difference_as_percent_of_the_mean_size": 5.9, "mean_absolute_difference_in_changes_between_members_as_percent_of_their_mean_size": 11.1}, "RPBE against r²SCAN+rVV10": {"on_each_member's_sign": {"agree": 1, "disagree": 1, "too_close_to_tell": 1}, "on_each_pair's_order": {"agree": 2, "disagree": 0, "too_close_to_tell": 1}, "mean_difference": 0.157, "mean_absolute_difference_as_percent_of_the_mean_size": 92.2, "mean_absolute_difference_in_changes_between_members_as_percent_of_their_mean_size": 161.1}}}, {"quantity": "the energy for the atom to leave with its ligands, in eV", "methods_and_checks": ["A model of a step in thermal atomic layer etching. Materials and reagents are varied systematically, so this pair needn't be a known or workable etch. Each value is the energy of its equation's right side less the left, so a large positive one is a very unfavourable step. What isn't in square brackets is a gas. Each gas is the one written molecule, though some would condense or form dimers, as those of Al and Ga do strongly. Plane-wave PAW DFT, with no zero-point terms. Learned potentials proposed the structures, r²SCAN+rVV10 converged them, and any other method is a single point on those. RPBE has no dispersion term, so can put a state that dispersion binds, as it does a large adsorbed molecule, far too high. This sort of step hasn't been checked against measurements on surfaces. With two or more ligands on the atom, one search alone can miss a far lower form. "], "members": [{"member": "MgF₂", "note": "[Mg with 2 NH₃] → [vacancy] + MgF₂(NH₃)₂. By a learned potential, the surface with 2 NH₃ on its Mg atom is metastable by about 1.2 eV. In r²SCAN+rVV10 the vacancy can heal by 1.0 eV.", "r²SCAN+rVV10": 5.41, "HSE06-D3(BJ)": 5.11, "rev-vdW-DF2": 4.7, "RPBE": 3.26, "ωB97M-V": 5.21}, {"member": "NiF₂", "note": "[Ni with 2 NH₃] → [vacancy] + NiF₂(NH₃)₂. With 2 NH₃, a form with a ligand on a neighbouring atom may lie lower. In r²SCAN+rVV10 another spin of NiF₂(NH₃)₂ lies within 0.3 eV, which the other methods didn't calculate and may prefer. The Ni ion's spin changes, on which methods differ much. In r²SCAN+rVV10 the vacancy can heal by 0.9 eV. HSE06-D3(BJ) and rev-vdW-DF2 are less sure here. Its own record lists a doubt.", "r²SCAN+rVV10": 4.98, "HSE06-D3(BJ)": 4.62, "rev-vdW-DF2": 3.32, "RPBE": 1.96, "ωB97M-V": 5.09}, {"member": "ZnF₂", "note": "[Zn with 2 NH₃] → [vacancy] + ZnF₂(NH₃)₂. By a learned potential, the surface with 2 NH₃ on its Zn atom is metastable by about 1.0 eV. In r²SCAN+rVV10 the vacancy can heal by 0.7 eV.", "r²SCAN+rVV10": 4.12, "HSE06-D3(BJ)": 3.67, "rev-vdW-DF2": 3.41, "RPBE": 1.88, "ωB97M-V": 3.96}], "agreement": {"margin": 0.03, "all methods but RPBE": {"on_each_member's_sign": {"agree": 3, "disagree": 0}, "on_each_pair's_order": {"agree": 2, "disagree": 1}}, "all methods": {"on_each_member's_sign": {"agree": 3, "disagree": 0}, "on_each_pair's_order": {"agree": 2, "disagree": 1}}, "HSE06-D3(BJ) against r²SCAN+rVV10": {"on_each_member's_sign": {"agree": 3, "disagree": 0}, "on_each_pair's_order": {"agree": 3, "disagree": 0}, "mean_difference": -0.37, "mean_absolute_difference_as_percent_of_the_mean_size": 7.6, "mean_absolute_difference_in_changes_between_members_as_percent_of_their_mean_size": 11.6}, "rev-vdW-DF2 against r²SCAN+rVV10": {"on_each_member's_sign": {"agree": 3, "disagree": 0}, "on_each_pair's_order": {"agree": 2, "disagree": 1}, "mean_difference": -1.03, "mean_absolute_difference_as_percent_of_the_mean_size": 21.2, "mean_absolute_difference_in_changes_between_members_as_percent_of_their_mean_size": 73.6}, "ωB97M-V against r²SCAN+rVV10": {"on_each_member's_sign": {"agree": 3, "disagree": 0}, "on_each_pair's_order": {"agree": 3, "disagree": 0}, "mean_difference": -0.0833, "mean_absolute_difference_as_percent_of_the_mean_size": 3.2, "mean_absolute_difference_in_changes_between_members_as_percent_of_their_mean_size": 24.0}, "RPBE against r²SCAN+rVV10": {"on_each_member's_sign": {"agree": 3, "disagree": 0}, "on_each_pair's_order": {"agree": 3, "disagree": 0}, "mean_difference": -2.47, "mean_absolute_difference_as_percent_of_the_mean_size": 51.1, "mean_absolute_difference_in_changes_between_members_as_percent_of_their_mean_size": 67.4}}}, {"quantity": "the energy of the whole removal from this site, in eV", "methods_and_checks": ["A model of a step in thermal atomic layer etching. Materials and reagents are varied systematically, so this pair needn't be a known or workable etch. Each value is the energy of its equation's right side less the left, so a large positive one is a very unfavourable step. What isn't in square brackets is a gas. Each gas is the one written molecule, though some would condense or form dimers, as those of Al and Ga do strongly. Plane-wave PAW DFT, with no zero-point terms. Learned potentials proposed the structures, r²SCAN+rVV10 converged them, and any other method is a single point on those. RPBE has no dispersion term, so can put a state that dispersion binds, as it does a large adsorbed molecule, far too high. This sort of step hasn't been checked against measurements on surfaces. With two or more ligands on the atom, one search alone can miss a far lower form. "], "members": [{"member": "MgF₂", "note": "[surface] + 2 NH₃ → [vacancy] + MgF₂(NH₃)₂. In r²SCAN+rVV10 the vacancy can heal by 1.0 eV.", "r²SCAN+rVV10": 3.9, "HSE06-D3(BJ)": 3.72, "rev-vdW-DF2": 3.33, "RPBE": 2.57, "ωB97M-V": 3.75}, {"member": "NiF₂", "note": "[surface] + 2 NH₃ → [vacancy] + NiF₂(NH₃)₂. In r²SCAN+rVV10 another spin of NiF₂(NH₃)₂ lies within 0.3 eV, which the other methods didn't calculate and may prefer. The Ni ion's spin changes, on which methods differ much. In r²SCAN+rVV10 the vacancy can heal by 0.9 eV. HSE06-D3(BJ) and rev-vdW-DF2 are less sure here. Its own record lists a doubt.", "r²SCAN+rVV10": 3.0, "HSE06-D3(BJ)": 2.84, "rev-vdW-DF2": 1.4, "RPBE": 0.78, "ωB97M-V": 3.2}, {"member": "ZnF₂", "note": "[surface] + 2 NH₃ → [vacancy] + ZnF₂(NH₃)₂. In r²SCAN+rVV10 the vacancy can heal by 0.7 eV.", "r²SCAN+rVV10": 2.19, "HSE06-D3(BJ)": 1.86, "rev-vdW-DF2": 1.54, "RPBE": 0.66, "ωB97M-V": 2.11}], "agreement": {"margin": 0.03, "all methods but RPBE": {"on_each_member's_sign": {"agree": 3, "disagree": 0}, "on_each_pair's_order": {"agree": 2, "disagree": 1}}, "all methods": {"on_each_member's_sign": {"agree": 3, "disagree": 0}, "on_each_pair's_order": {"agree": 2, "disagree": 1}}, "HSE06-D3(BJ) against r²SCAN+rVV10": {"on_each_member's_sign": {"agree": 3, "disagree": 0}, "on_each_pair's_order": {"agree": 3, "disagree": 0}, "mean_difference": -0.223, "mean_absolute_difference_as_percent_of_the_mean_size": 7.4, "mean_absolute_difference_in_changes_between_members_as_percent_of_their_mean_size": 9.9}, "rev-vdW-DF2 against r²SCAN+rVV10": {"on_each_member's_sign": {"agree": 3, "disagree": 0}, "on_each_pair's_order": {"agree": 2, "disagree": 1}, "mean_difference": -0.94, "mean_absolute_difference_as_percent_of_the_mean_size": 31.0, "mean_absolute_difference_in_changes_between_members_as_percent_of_their_mean_size": 60.2}, "ωB97M-V against r²SCAN+rVV10": {"on_each_member's_sign": {"agree": 3, "disagree": 0}, "on_each_pair's_order": {"agree": 3, "disagree": 0}, "mean_difference": -0.01, "mean_absolute_difference_as_percent_of_the_mean_size": 4.7, "mean_absolute_difference_in_changes_between_members_as_percent_of_their_mean_size": 20.5}, "RPBE against r²SCAN+rVV10": {"on_each_member's_sign": {"agree": 3, "disagree": 0}, "on_each_pair's_order": {"agree": 3, "disagree": 0}, "mean_difference": -1.69, "mean_absolute_difference_as_percent_of_the_mean_size": 55.9, "mean_absolute_difference_in_changes_between_members_as_percent_of_their_mean_size": 52.0}}}, {"quantity": "the energy of the whole removal from the bulk crystal, in eV", "methods_and_checks": ["A model of a step in thermal atomic layer etching. Materials and reagents are varied systematically, so this pair needn't be a known or workable etch. Each value is the energy of its equation's right side less the left, so a large positive one is a very unfavourable step. What isn't in square brackets is a gas. Each gas is the one written molecule, though some would condense or form dimers, as those of Al and Ga do strongly. Plane-wave PAW DFT, with no zero-point terms. Learned potentials proposed the structures, r²SCAN+rVV10 converged them, and any other method is a single point on those. RPBE has no dispersion term, so can put a state that dispersion binds, as it does a large adsorbed molecule, far too high. This sort of step hasn't been checked against measurements on surfaces. With two or more ligands on the atom, one search alone can miss a far lower form. "], "members": [{"member": "MgF₂", "note": "[Mg's share of the crystal] + 2 NH₃ → MgF₂(NH₃)₂.", "r²SCAN+rVV10": 2.06, "HSE06-D3(BJ)": 2.0, "rev-vdW-DF2": 1.73, "RPBE": 1.24, "ωB97M-V": 1.97}, {"member": "NiF₂", "note": "[Ni's share of the crystal] + 2 NH₃ → NiF₂(NH₃)₂. In r²SCAN+rVV10 another spin of NiF₂(NH₃)₂ lies within 0.3 eV, which the other methods didn't calculate and may prefer. The Ni ion's spin changes, on which methods differ much. Its own record lists a doubt.", "r²SCAN+rVV10": 1.04, "HSE06-D3(BJ)": 1.03, "rev-vdW-DF2": -0.12, "RPBE": -0.31, "ωB97M-V": 1.2}, {"member": "ZnF₂", "note": "[Zn's share of the crystal] + 2 NH₃ → ZnF₂(NH₃)₂.", "r²SCAN+rVV10": 1.01, "HSE06-D3(BJ)": 0.85, "rev-vdW-DF2": 0.62, "RPBE": 0.1, "ωB97M-V": 0.99}], "agreement": {"margin": 0.03, "all methods but RPBE": {"on_each_member's_sign": {"agree": 2, "disagree": 1}, "on_each_pair's_order": {"agree": 2, "disagree": 1}}, "all methods": {"on_each_member's_sign": {"agree": 2, "disagree": 1}, "on_each_pair's_order": {"agree": 2, "disagree": 1}}, "HSE06-D3(BJ) against r²SCAN+rVV10": {"on_each_member's_sign": {"agree": 3, "disagree": 0}, "on_each_pair's_order": {"agree": 2, "disagree": 0, "too_close_to_tell": 1}, "mean_difference": -0.0767, "mean_absolute_difference_as_percent_of_the_mean_size": 5.6, "mean_absolute_difference_in_changes_between_members_as_percent_of_their_mean_size": 14.3}, "rev-vdW-DF2 against r²SCAN+rVV10": {"on_each_member's_sign": {"agree": 2, "disagree": 1}, "on_each_pair's_order": {"agree": 2, "disagree": 0, "too_close_to_tell": 1}, "mean_difference": -0.627, "mean_absolute_difference_as_percent_of_the_mean_size": 45.7, "mean_absolute_difference_in_changes_between_members_as_percent_of_their_mean_size": 79.0}, "ωB97M-V against r²SCAN+rVV10": {"on_each_member's_sign": {"agree": 3, "disagree": 0}, "on_each_pair's_order": {"agree": 2, "disagree": 0, "too_close_to_tell": 1}, "mean_difference": 0.0167, "mean_absolute_difference_as_percent_of_the_mean_size": 6.6, "mean_absolute_difference_in_changes_between_members_as_percent_of_their_mean_size": 23.8}, "RPBE against r²SCAN+rVV10": {"on_each_member's_sign": {"agree": 2, "disagree": 1}, "on_each_pair's_order": {"agree": 2, "disagree": 0, "too_close_to_tell": 1}, "mean_difference": -1.03, "mean_absolute_difference_as_percent_of_the_mean_size": 74.9, "mean_absolute_difference_in_changes_between_members_as_percent_of_their_mean_size": 50.5}}}]}